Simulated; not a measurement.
{"material": "I4/mcm Ta₂B(101) on I-42d SiO₂(101)", "family": "metals on semiconductors and insulators", "design": {"substrate": "SiO2 I-42d", "film": "Ta2B", "fit": 1}, "method": "One abrupt interface between two stoichiometric slabs in vacuum, at 0 K, with the film strained to the substrate. Indices are on the axes of each space group's standard setting. Each crystal was relaxed beforehand in r²SCAN+rVV10 in VASP. The learned potential PET-MAD ranked its faces and endings, and with D3 chose the arrangement, and but for magnetic metals and some other magnets set the film's thinning and inner displacements and each slab's far face, which DFT holds as they are. r²SCAN+rVV10 in our DFT code (PAW, 480 eV, dipole correction) relaxed up to 6 Å on each side of the interface, and the same atoms of each slab alone, for up to three pairs of endings. The values are those of the pair with the highest work of separation less the cost of its two cuts, which is the potential's less what the bare slabs gain in DFT. Band edges are those of the unstrained bulk crystals in HSE06, plus any spin–orbit shift from r²SCAN in VASP, lined up by the atoms' potentials in each slab's middle, and followed to the interface along any field there.", "check_against_measurements": {"summary": "The barriers were compared with published measurements on 249 pairs, whatever face was measured and with a pair's two barriers related by its measured gap, and were 0.45 eV off for electrons and 0.53 for holes (root mean square), with the largest misses on wide gaps. Their differences between two substrates under one metal beat predicting none, though for electrons only narrowly without the gaps of over 5 eV, but those between two metals on one substrate didn't: they were 0.44 eV off against 0.38, though 70% of those measured at 0.2 eV or more had the right sign. The works were compared with those of 62 pairs, mostly from liquid drops on ceramics or glass and then raised by 28% (the median by which the solid metals' calculated surface energies exceed their liquids' measured surface tensions), and were 0.76 J/m² too high on average, most of all on nitrides, SiC and diamond, and their differences were worse than predicting none (1.04 against 0.54 J/m²). The dipole is unchecked. Where two metals' barriers were calculated to differ by 0.65 eV or more, the measured difference was typically a third of that, so a ranking of metals is the calculation's, and may not hold in real contacts. The 25 electron barriers that were calculated at 0.6 eV or less, with 1.5 eV or more for holes, were 0.5 eV too low on average. About a fifth of the library was added after this comparison: most of its magnets, ordered alloys and semimetals, every crystal of over 24 atoms, and those with Pr, Nd or a noble gas. Eleven electron barriers with those metals, seven of them Cr's, were then 0.77 eV off, or 0.43 without Cr on BN, which was 2.2 eV too low. Three more were stopped unfinished.", "properties": {"electron barrier": {"bar": "missed, with an error in a change of substrate of 0.63 eV, against a bar of 0.40 and 1.31 for predicting no change", "least_change_taken_as_resolved": "0.65 eV"}, "hole barrier": {"bar": "missed, with an error in a change of substrate of 0.80 eV, against a bar of 0.40 and 1.71 for predicting no change", "least_change_taken_as_resolved": "0.8 eV"}}, "failed": {"a barrier's change between two metals on one substrate": "an error of 0.44 eV, against a bar of 0.40 and 0.38 for predicting no change", "work of separation": "an error in a change of 1.04 J/m², against a bar of 0.45 and 0.54 for predicting no change"}}, "known_limit": "Against measurements of liquid metals on crystals with a gap, this method's works of separation did worse than predicting no change. They are those of ideal, clean faces, and can be many times the measured ones, above all on diamond, SiC and nitrides. Our DFT code often warns that a k-mesh, which is shifted off Γ, lacks the crystal's symmetry. For 107 bulk crystals with that warning, the HSE06 gaps were within 0.1 eV of VASP's. Its effect on the slabs is untested.", "warnings": ["Nothing tests how far the two crystals would react in time, or whether this interface could be grown. Other faces, endings or oxygen contents can give very different values."], "caution": "Some of these results are doubtful; see the notes after them.", "substrate": {"formula": "SiO2", "space_group": "I-42d", "lattice_lengths_A": [4.886, 4.886, 7.298], "face": "(101)", "cells_in_the_ending": 2, "outer_planes_before_relaxing": "O, Si₂O₂ at 1.6 Å, O₂ at 2.0 Å, Si₂O₂ at 2.5 Å", "on_the_relaxed_bare_face": "each element's outermost atom lies at a depth of 0.0 Å for O and 1.1 Å for Si", "hse06_gap_eV": 7.83, "r2scan_rvv10_gap_without_spin_orbit_coupling_eV": 6.53, "spin_orbit_coupling_included": false, "bare_ionisation_energy_eV": 9.91, "bare_electron_affinity_eV": 2.08}, "film": {"formula": "Ta2B", "space_group": "I4/mcm", "lattice_lengths_A": [5.768, 5.768, 4.861], "face": "(101)", "cells_in_the_ending": 1, "outer_planes_before_relaxing": "Ta, B at 0.3 Å, Ta at 0.6 Å, Ta at 1.9 Å", "on_the_relaxed_bare_face": "each element's outermost atom lies at a depth of 0.0 Å for Ta and 0.5 Å for B", "note": "The lattice lengths are the unstrained crystal's, and the bare levels the strained film's.", "bare_work_function_eV": 3.66}, "fit": "4 cells of Ta₂B(101) on 4 of SiO₂(101), with [1-1-1] along [010], in 85.8 Å² and 204 atoms; the film is strained by +3.0% and −4.2% in the plane and +0.5% along its normal", "values": {"electron_barrier_eV": 2.24, "hole_barrier_eV": 5.59, "work_of_separation_J_per_m2": 1.98, "shortest_distance_across_A": 2.06, "interface_dipole_eV": -0.67}, "standard_errors": {}, "definitions": {"electron_barrier_eV": "The substrate's conduction edge less the Fermi level.", "hole_barrier_eV": "The Fermi level less the substrate's valence edge.", "work_of_separation_J_per_m2": "The energy to part the interface into two relaxed slabs, with the film still strained.", "shortest_distance_across_A": "The shortest distance between an atom of the substrate and one of the film.", "interface_dipole_eV": "How far joining raises the film's levels against the substrate's, from where a common vacuum level puts them."}, "search": ["the learned potential PET-MAD, with D3's dispersion, relaxed 64 placings of 2 pairs of endings, and has a work of separation of 3.07 J/m² for this one", "SiO₂(101) is made neutral by a partly filled outer plane, and ends, before relaxing and in 2 cells of its face, in O, Si₂O₂ at 1.6 Å, O₂ at 2.0 Å, Si₂O₂ at 2.5 Å", "Ta₂B ends, before relaxing and in one cell of its face, in Ta, B at 0.3 Å, Ta at 0.6 Å, Ta at 1.9 Å"], "other_endings": ["in the same DFT with SiO₂ ending in O, O at 0.4 Å, Si₂O at 0.9 Å, O₂ at 2.5 Å, which ranks 0.28 J/m² behind: electron barrier 3.42 eV, hole barrier 4.41 eV, dipole −5.49 eV and work of separation 2.65 J/m², with a bare ionisation energy of 13.56 eV for SiO₂ and Ta–O nearest across (its joined cell's furthest atom, of O, moved 1.58 Å; less sure, for a field in a slab, states deep in a bare slab's gap, a rearranged joined cell and a rearranged bare slab)"], "bonding": "shortest distance across 2.06 Å (Ta–O, the film's atom first); contacts within 1.17 times their covalent radii and 0.7 Å of both atoms' shortest: Ta–O 9.3 per nm² at 2.06–2.67 Å, Ta–Si 4.7 per nm² at 2.59–3.02 Å", "structure": {"cell_A": [[4.886, 0.0, 0.0], [0.0, 17.565, 0.0], [0.0, 0.0, 46.08]], "symbols": "O Si Si O O O O O O Si Si O O Si Si O O O O O O Si Si O O Si Si O O O O O O Si Si O O Si Si O O O O O O Si Si O O Si Si O O O O O O Si Si O O Si Si O O O O O O Si Si O O Si Si O O O O O O Si Si O O Si Si O O O O O O Si Si O O Si Si O O O O O O Si Si O O Si Si O O O O O O Si Si O Ta B Ta Ta B Ta Ta B Ta Ta B Ta Ta B Ta Ta B Ta Ta B Ta Ta B Ta Ta B Ta Ta B Ta Ta B Ta Ta B Ta Ta B Ta Ta B Ta Ta B Ta Ta B Ta Ta B Ta Ta B Ta Ta B Ta Ta B Ta Ta B Ta Ta B Ta Ta B Ta Ta B Ta Ta B Ta Ta B Ta Ta B Ta Ta B Ta", "substrate_atoms": 120, "positions_from_the_learned_potential_A": [[2.98, 2.51, 6.71], [4.62, 6.59, 8.77], [2.4, 2.22, 8.1], [3.55, 5.54, 8.31], [1.16, 1.14, 8.28], [1.74, 3.58, 8.89], [4.25, 8.09, 8.8], [1.18, 6.15, 9.14], [3.54, 1.76, 9.25], [2.33, 4.97, 9.28], [4.84, 0.84, 9.26], [2.95, 5.14, 10.76], [0.5, 0.66, 10.77], [0.0, 0.63, 12.31], [2.44, 5.02, 12.31], [3.66, 8.36, 12.38], [1.22, 3.97, 12.38], [1.92, 6.46, 12.81], [4.36, 2.07, 12.81], [1.22, 0.16, 13.25], [3.66, 4.56, 13.25], [2.44, 7.9, 13.32], [4.89, 3.5, 13.32], [2.97, 7.82, 14.84], [0.53, 3.43, 14.84], [0.0, 3.35, 16.37], [2.44, 7.74, 16.37], [3.66, 2.3, 16.44], [1.22, 6.69, 16.44], [1.92, 0.39, 16.87], [4.36, 4.78, 16.87], [1.22, 2.88, 17.31], [3.66, 7.27, 17.31], [2.44, 1.83, 17.38], [4.89, 6.22, 17.38], [2.97, 1.75, 18.9], [0.53, 6.14, 18.9], [0.0, 6.06, 20.43], [2.44, 1.67, 20.43], [3.66, 5.01, 20.5], [1.22, 0.62, 20.5], [1.92, 3.11, 20.93], [4.36, 7.5, 20.93], [1.2, 5.62, 21.36], [3.66, 1.19, 21.41], [2.42, 4.58, 21.39], [0.02, 0.15, 21.45], [2.82, 4.68, 22.96], [0.73, 0.05, 22.93], [0.49, 17.54, 24.52], [1.96, 4.38, 24.27], [3.01, 7.88, 24.5], [0.5, 3.74, 23.96], [1.73, 5.65, 25.29], [4.77, 1.39, 25.0], [0.53, 8.25, 25.55], [2.85, 3.2, 24.97], [2.02, 7.31, 25.75], [4.46, 2.97, 25.05], [4.83, 3.59, 26.48], [2.98, 11.3, 6.71], [4.62, 15.37, 8.77], [2.4, 11.0, 8.1], [3.55, 14.32, 8.31], [1.16, 9.92, 8.28], [1.74, 12.36, 8.89], [4.25, 16.88, 8.8], [1.18, 14.93, 9.14], [3.54, 10.54, 9.25], [2.33, 13.75, 9.28], [4.84, 9.63, 9.26], [2.95, 13.92, 10.76], [0.5, 9.44, 10.77], [0.0, 9.41, 12.31], [2.44, 13.8, 12.31], [3.66, 17.14, 12.38], [1.22, 12.75, 12.38], [1.92, 15.24, 12.81], [4.36, 10.85, 12.81], [1.22, 8.95, 13.25], [3.66, 13.34, 13.25], [2.44, 16.68, 13.32], [4.89, 12.29, 13.32], [2.97, 16.6, 14.84], [0.53, 12.21, 14.84], [0.0, 12.13, 16.37], [2.44, 16.52, 16.37], [3.66, 11.08, 16.44], [1.22, 15.47, 16.44], [1.92, 9.18, 16.87], [4.36, 13.57, 16.87], [1.22, 11.66, 17.31], [3.66, 16.06, 17.31], [2.44, 10.61, 17.38], [4.89, 15.0, 17.38], [2.97, 10.53, 18.9], [0.53, 14.93, 18.9], [0.0, 14.85, 20.43], [2.44, 10.46, 20.43], [3.66, 13.8, 20.5], [1.22, 9.4, 20.5], [1.92, 11.89, 20.93], [4.36, 16.28, 20.93], [1.21, 14.37, 21.4], [3.67, 10.0, 21.38], [2.44, 13.34, 21.43], [4.87, 8.93, 21.42], [2.95, 13.3, 23.0], [0.35, 8.65, 22.98], [4.39, 8.72, 24.34], [2.38, 13.31, 24.49], [4.28, 16.38, 24.74], [1.0, 12.45, 24.48], [2.23, 14.76, 25.2], [4.05, 10.33, 24.46], [1.84, 17.31, 25.5], [3.51, 12.64, 25.54], [3.09, 16.06, 25.84], [4.74, 11.57, 25.21], [0.5, 10.9, 26.52], [0.06, 2.05, 39.37], [4.8, 4.4, 38.89], [2.53, 3.85, 38.88], [1.29, 5.87, 37.59], [3.81, 5.17, 37.4], [0.0, 3.14, 36.91], [2.43, 3.88, 35.75], [3.54, 1.84, 35.29], [4.83, 5.6, 35.11], [4.82, 3.29, 33.84], [2.37, 2.7, 33.54], [2.37, 5.06, 33.23], [4.79, 5.61, 31.96], [1.19, 3.54, 31.8], [3.58, 3.04, 31.35], [2.18, 5.08, 30.18], [4.55, 4.61, 29.58], [1.03, 2.56, 29.53], [3.54, 3.11, 28.13], [3.49, 5.41, 28.3], [1.15, 4.87, 27.62], [1.28, 15.23, 39.37], [1.14, 0.01, 38.89], [3.75, 17.02, 38.88], [2.51, 1.47, 37.59], [0.14, 0.78, 37.4], [1.23, 16.31, 36.91], [3.65, 17.05, 35.75], [4.76, 15.02, 35.29], [1.17, 1.21, 35.11], [1.16, 16.46, 33.84], [3.59, 15.88, 33.54], [3.59, 0.67, 33.23], [1.11, 1.22, 31.96], [2.4, 16.73, 31.78], [4.76, 16.23, 31.34], [3.35, 0.71, 30.12], [0.81, 0.21, 29.61], [2.18, 15.77, 29.5], [4.51, 16.25, 28.13], [4.74, 0.96, 28.24], [2.1, 0.48, 27.61], [2.5, 10.84, 39.37], [2.36, 13.18, 38.89], [0.09, 12.63, 38.88], [3.74, 14.65, 37.59], [1.36, 13.95, 37.4], [2.45, 11.92, 36.91], [4.87, 12.66, 35.75], [1.09, 10.62, 35.29], [2.39, 14.38, 35.11], [2.38, 12.07, 33.84], [4.81, 11.49, 33.54], [4.81, 13.84, 33.23], [2.33, 14.41, 31.96], [3.64, 12.35, 31.8], [1.13, 11.84, 31.36], [4.6, 13.89, 30.12], [2.07, 13.43, 29.66], [3.49, 11.39, 29.54], [1.01, 11.85, 28.26], [1.09, 14.13, 28.23], [3.33, 13.65, 27.63], [3.72, 6.44, 39.37], [3.58, 8.79, 38.89], [1.31, 8.24, 38.88], [0.07, 10.26, 37.59], [2.59, 9.56, 37.4], [3.67, 7.53, 36.91], [1.21, 8.27, 35.75], [2.32, 6.23, 35.29], [3.61, 9.99, 35.11], [3.6, 7.68, 33.84], [1.15, 7.09, 33.54], [1.15, 9.45, 33.23], [3.58, 10.02, 31.98], [4.86, 7.95, 31.77], [2.36, 7.44, 31.37], [1.03, 9.5, 30.1], [3.43, 9.01, 29.72], [4.77, 6.94, 29.52], [2.34, 7.49, 28.28], [2.55, 9.73, 28.3], [4.68, 9.15, 27.63]], "relaxed_positions_A": [[2.98, 2.51, 6.71], [4.62, 6.59, 8.77], [2.4, 2.22, 8.1], [3.55, 5.54, 8.31], [1.16, 1.14, 8.28], [1.74, 3.58, 8.89], [4.25, 8.09, 8.8], [1.18, 6.15, 9.14], [3.54, 1.76, 9.25], [2.33, 4.97, 9.28], [4.84, 0.84, 9.26], [2.95, 5.14, 10.76], [0.5, 0.66, 10.77], [0.0, 0.63, 12.31], [2.44, 5.02, 12.31], [3.66, 8.36, 12.38], [1.22, 3.97, 12.38], [1.92, 6.46, 12.81], [4.36, 2.07, 12.81], [1.22, 0.16, 13.25], [3.66, 4.56, 13.25], [2.44, 7.9, 13.32], [4.89, 3.5, 13.32], [2.97, 7.82, 14.84], [0.53, 3.43, 14.84], [0.0, 3.35, 16.37], [2.44, 7.74, 16.37], [3.66, 2.3, 16.44], [1.22, 6.69, 16.44], [1.92, 0.39, 16.87], [4.36, 4.78, 16.87], [1.22, 2.88, 17.31], [3.66, 7.27, 17.31], [2.44, 1.83, 17.38], [4.89, 6.22, 17.38], [2.97, 1.75, 18.9], [0.53, 6.14, 18.9], [0.0, 6.06, 20.43], [2.44, 1.67, 20.43], [3.66, 5.01, 20.5], [1.22, 0.62, 20.5], [1.92, 3.11, 20.93], [4.36, 7.5, 20.93], [1.22, 5.62, 21.33], [3.67, 1.19, 21.39], [2.42, 4.57, 21.41], [0.03, 0.14, 21.48], [2.82, 4.7, 22.96], [0.73, 0.02, 22.94], [0.47, 17.55, 24.55], [1.96, 4.42, 24.28], [3.06, 7.9, 24.51], [0.5, 3.77, 23.95], [1.72, 5.72, 25.24], [4.73, 1.42, 24.94], [0.59, 8.27, 25.53], [2.86, 3.25, 24.98], [2.06, 7.33, 25.76], [4.46, 2.99, 25.04], [4.87, 3.58, 26.47], [2.98, 11.3, 6.71], [4.62, 15.37, 8.77], [2.4, 11.0, 8.1], [3.55, 14.32, 8.31], [1.16, 9.92, 8.28], [1.74, 12.36, 8.89], [4.25, 16.88, 8.8], [1.18, 14.93, 9.14], [3.54, 10.54, 9.25], [2.33, 13.75, 9.28], [4.84, 9.63, 9.26], [2.95, 13.92, 10.76], [0.5, 9.44, 10.77], [0.0, 9.41, 12.31], [2.44, 13.8, 12.31], [3.66, 17.14, 12.38], [1.22, 12.75, 12.38], [1.92, 15.24, 12.81], [4.36, 10.85, 12.81], [1.22, 8.95, 13.25], [3.66, 13.34, 13.25], [2.44, 16.68, 13.32], [4.89, 12.29, 13.32], [2.97, 16.6, 14.84], [0.53, 12.21, 14.84], [0.0, 12.13, 16.37], [2.44, 16.52, 16.37], [3.66, 11.08, 16.44], [1.22, 15.47, 16.44], [1.92, 9.18, 16.87], [4.36, 13.57, 16.87], [1.22, 11.66, 17.31], [3.66, 16.06, 17.31], [2.44, 10.61, 17.38], [4.89, 15.0, 17.38], [2.97, 10.53, 18.9], [0.53, 14.93, 18.9], [0.0, 14.85, 20.43], [2.44, 10.46, 20.43], [3.66, 13.8, 20.5], [1.22, 9.4, 20.5], [1.92, 11.89, 20.93], [4.36, 16.28, 20.93], [1.22, 14.37, 21.38], [3.68, 10.0, 21.36], [2.45, 13.33, 21.45], [4.88, 8.92, 21.43], [2.97, 13.29, 23.0], [0.38, 8.65, 22.98], [4.43, 8.75, 24.36], [2.39, 13.34, 24.51], [4.25, 16.39, 24.76], [1.03, 12.45, 24.48], [2.22, 14.81, 25.12], [4.1, 10.36, 24.46], [1.82, 17.32, 25.51], [3.53, 12.66, 25.54], [3.08, 16.06, 25.9], [4.77, 11.6, 25.24], [0.51, 10.93, 26.56], [0.09, 2.1, 39.39], [4.83, 4.44, 38.91], [2.56, 3.89, 38.9], [1.33, 5.91, 37.61], [3.84, 5.21, 37.42], [0.04, 3.18, 36.93], [2.46, 3.92, 35.77], [3.57, 1.89, 35.31], [4.86, 5.64, 35.14], [4.86, 3.33, 33.86], [2.4, 2.75, 33.57], [2.4, 5.1, 33.25], [4.82, 5.68, 32.0], [1.18, 3.62, 31.77], [3.59, 3.07, 31.38], [2.28, 5.13, 30.19], [4.64, 4.63, 29.71], [1.1, 2.58, 29.53], [3.61, 3.14, 28.2], [3.63, 5.42, 28.32], [1.09, 4.86, 27.68], [1.32, 15.27, 39.39], [1.17, 0.05, 38.91], [3.78, 17.07, 38.9], [2.55, 1.52, 37.61], [0.18, 0.82, 37.42], [1.26, 16.36, 36.93], [3.68, 17.1, 35.77], [4.79, 15.06, 35.31], [1.2, 1.25, 35.14], [1.19, 16.5, 33.86], [3.63, 15.92, 33.57], [3.62, 0.71, 33.25], [1.14, 1.28, 32.0], [2.38, 16.8, 31.75], [4.79, 16.26, 31.36], [3.44, 0.74, 30.13], [0.89, 0.24, 29.66], [2.23, 15.78, 29.5], [4.57, 16.29, 28.15], [4.79, 1.0, 28.23], [2.19, 0.52, 27.62], [2.54, 10.88, 39.39], [2.39, 13.23, 38.91], [0.12, 12.68, 38.9], [3.77, 14.69, 37.61], [1.4, 14.0, 37.42], [2.48, 11.96, 36.93], [4.9, 12.7, 35.77], [1.13, 10.67, 35.31], [2.42, 14.43, 35.14], [2.42, 12.11, 33.86], [4.85, 11.53, 33.57], [4.84, 13.89, 33.25], [2.37, 14.47, 31.99], [3.64, 12.42, 31.79], [1.16, 11.88, 31.39], [4.65, 13.92, 30.13], [2.13, 13.45, 29.71], [3.54, 11.4, 29.57], [1.07, 11.88, 28.3], [1.13, 14.14, 28.22], [3.42, 13.65, 27.68], [3.76, 6.49, 39.39], [3.61, 8.84, 38.91], [1.34, 8.29, 38.9], [0.11, 10.3, 37.61], [2.62, 9.6, 37.42], [3.7, 7.57, 36.93], [1.24, 8.31, 35.77], [2.35, 6.28, 35.31], [3.64, 10.04, 35.14], [3.64, 7.72, 33.86], [1.18, 7.14, 33.57], [1.18, 9.49, 33.25], [3.61, 10.08, 32.01], [4.87, 8.03, 31.76], [2.4, 7.48, 31.41], [1.1, 9.54, 30.12], [3.49, 9.03, 29.78], [4.84, 6.97, 29.55], [2.42, 7.51, 28.32], [2.62, 9.77, 28.31], [4.75, 9.14, 27.65]], "largest_force_eV_per_A": 0.067}, "notes_on_the_results": {"warnings": ["The slab of SiO₂ carries a field, by which its levels are put 0.14 eV higher at the interface than in its middle. The values are less sure for that.", "Alone, the slab of SiO₂ has states deep in its gap, as a face that isn't fully reconstructed does. Its bare levels, the dipole and the work may therefore be far from a real surface's, and so may the line-up where the crystals hardly bond.", "Alone, the slab of SiO₂ has rearranged, moving an atom of Si by 1.9 Å. Its bare levels are that slab's, and the work is measured against it."]}, "run_times": ["structure search with the learned potential PET-MAD and D3 (204 atoms): 1,007 s on 16 vCPUs (AMD EPYC).", "r²SCAN+rVV10 potentials and edges of a bulk crystal in our DFT code (6 atoms): 6 s on 16 vCPUs (AMD EPYC).", "HSE06 band edges of a bulk crystal in our DFT code (6 atoms): 8 s on 16 vCPUs (AMD EPYC).", "r²SCAN+rVV10 relaxation of a slab in our DFT code, 5 runs (84 to 204 atoms): 177 to 2,088 s each on 16 vCPUs (AMD EPYC, Intel Xeon).", "r²SCAN+rVV10 single point of a slab in our DFT code, 2 runs (204 atoms): 898 to 1,107 s each on 60 vCPUs (Intel Xeon).", "r²SCAN+rVV10 single point of a slab in our DFT code, 3 runs (84 to 120 atoms): 128 to 310 s each on 16 vCPUs (Intel Xeon)."]}